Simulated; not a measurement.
{"material": "amorphous Ge₂₁Si₁₆Te₆₃", "family": "chalcogenide glasses", "design": {"Ge": 21, "As": 0, "Sb": 0, "Si": 16, "Ga": 0, "chalcogens": {"Te": 100}}, "nominal_atomic_percent": {"Ge": 21, "Si": 16, "Te": 63.0}, "method": "One small cell of this glass, which a learned potential quenched from the melt. r²SCAN-D3 in the DFT code relaxed the atoms without spin, in a cell whose volume the potential had set, and HSE06 was run on the result. A gap lies between a cell's highest filled and lowest empty levels at Γ. The gap without tail states leaves about four orbitals per hundred atoms out of each band. The formation energy is from the elements' crystals, with no correction. The quench is many orders of magnitude faster than any real melt's, and the glass has no hydrogen or pores, so a deposited film may be denser or lighter. This composition may crystallise or unmix when it is really melted. In tests r²SCAN-D3 lowered the potential's resting cells by 20 to 75 meV/atom, so the potential's structures are approximate.", "check_against_measurements": "None of these values has been checked against measurements.", "atoms_in_the_cell": {"Ge": 17, "Si": 13, "Te": 51}, "shows_crystalline_order": false, "formation_energy_ev_per_atom": 0.051, "r2scan_gap_ev": 0.498, "r2scan_gap_without_tail_states_ev": 1.004, "hse06_gap_ev": 0.851, "hse06_gap_without_tail_states_ev": 1.361, "relaxation": {"converged": true, "steps": 27, "energy_change_ev": -1.758, "largest_force_left_ev_per_angstrom": 0.028}, "structure_from_the_learned_potential": {"cubic_cell_side_angstrom": 14.121, "positions_angstrom": {"Ge": [[4.917, 4.998, 9.282], [13.721, 1.259, 0.117], [0.75, 7.703, 1.451], [9.097, 9.713, 0.935], [7.131, 3.709, 8.462], [5.165, 0.463, 7.155], [10.322, 6.168, 8.993], [0.952, 11.242, 13.627], [5.874, 7.531, 6.46], [4.737, 6.74, 3.169], [2.235, 0.144, 4.796], [2.453, 9.942, 12.01], [9.548, 5.156, 11.097], [12.594, 2.202, 3.52], [9.439, 8.354, 4.046], [3.766, 8.634, 5.732], [4.684, 13.26, 13.347]], "Si": [[2.574, 12.026, 5.519], [2.131, 2.783, 8.254], [2.292, 6.106, 12.654], [12.077, 11.673, 8.382], [3.145, 11.549, 7.705], [13.563, 4.948, 10.383], [7.05, 4.806, 1.432], [13.956, 12.62, 7.473], [8.154, 13.101, 13.392], [7.872, 6.74, 0.398], [1.166, 1.736, 6.28], [9.651, 1.883, 1.285], [1.468, 13.999, 2.509]], "Te": [[13.273, 9.457, 0.08], [10.54, 2.005, 5.118], [10.072, 8.706, 9.456], [4.903, 10.925, 12.029], [4.542, 4.729, 1.45], [5.88, 7.435, 9.072], [7.505, 1.548, 6.945], [0.58, 2.687, 10.334], [8.158, 4.908, 3.682], [1.552, 12.621, 9.342], [2.573, 9.113, 7.992], [6.666, 14.095, 11.612], [8.804, 5.306, 7.132], [12.633, 5.366, 8.088], [13.094, 0.825, 7.097], [0.942, 6.989, 10.724], [11.498, 3.595, 1.574], [12.879, 6.486, 3.291], [8.921, 0.621, 3.339], [2.165, 1.672, 0.945], [2.407, 11.817, 1.633], [10.29, 7.323, 0.776], [11.831, 8.015, 5.257], [5.576, 12.096, 7.988], [11.868, 4.903, 12.281], [6.602, 12.967, 1.218], [10.342, 0.269, 13.579], [11.289, 13.022, 10.371], [12.714, 9.349, 9.068], [10.169, 11.91, 6.741], [4.373, 10.761, 4.32], [5.737, 5.144, 5.216], [0.687, 5.23, 0.272], [4.141, 1.613, 9.293], [8.794, 12.702, 9.065], [6.654, 8.726, 1.379], [4.563, 1.183, 4.656], [7.578, 6.704, 12.04], [0.19, 11.231, 5.369], [9.994, 10.82, 3.079], [7.796, 9.201, 5.987], [2.291, 7.117, 4.188], [2.861, 5.088, 7.585], [9.036, 10.84, 12.694], [14.081, 13.344, 12.471], [0.522, 3.516, 4.593], [13.047, 13.854, 2.448], [4.1, 4.535, 11.845], [7.657, 2.826, 0.043], [8.565, 2.846, 10.5], [3.228, 8.147, 13.893]]}}, "structure_relaxed_by_dft": {"cubic_cell_side_angstrom": 14.121, "positions_angstrom": {"Ge": [[5.079, 5.226, 9.266], [13.955, 1.377, 0.325], [0.3, 7.59, 0.526], [8.816, 9.772, 0.824], [7.126, 3.738, 8.701], [5.363, 0.518, 7.153], [10.264, 6.183, 9.016], [0.92, 11.295, 13.576], [6.068, 7.468, 6.33], [4.647, 6.853, 3.302], [2.408, 0.154, 4.904], [2.192, 9.943, 11.827], [9.703, 5.183, 11.181], [12.517, 2.338, 3.666], [10.032, 8.438, 3.698], [3.924, 8.711, 5.812], [4.644, 12.863, 13.152]], "Si": [[2.639, 12.068, 5.709], [2.218, 2.851, 8.106], [2.403, 6.196, 12.407], [11.902, 11.713, 8.361], [3.193, 11.617, 7.914], [13.643, 4.982, 10.333], [6.824, 4.71, 1.534], [13.892, 12.585, 7.544], [8.087, 12.856, 13.503], [7.642, 6.663, 0.494], [1.139, 1.754, 6.206], [9.441, 1.731, 1.548], [1.605, 13.936, 2.642]], "Te": [[12.969, 9.537, 13.747], [10.497, 2.422, 5.314], [9.835, 8.729, 9.049], [4.745, 10.617, 11.739], [4.326, 4.845, 1.56], [6.22, 7.587, 8.954], [7.643, 1.686, 7.199], [0.749, 2.758, 10.205], [7.911, 4.885, 3.796], [1.487, 12.638, 9.454], [2.746, 9.176, 8.095], [6.771, 13.984, 11.706], [8.766, 5.141, 7.24], [12.542, 5.344, 8.103], [13.116, 0.796, 7.068], [0.945, 7.08, 10.567], [11.228, 3.533, 1.648], [13.378, 6.379, 2.65], [9.314, 0.53, 3.78], [2.473, 1.505, 1.092], [1.993, 11.53, 1.873], [10.047, 7.38, 1.184], [12.381, 7.84, 4.754], [5.652, 12.198, 8.125], [12.026, 4.771, 12.308], [6.429, 12.469, 1.197], [10.252, 13.985, 0.032], [11.315, 13.005, 10.46], [12.492, 9.244, 8.474], [9.934, 12.059, 6.879], [4.501, 10.902, 4.486], [5.565, 5.02, 5.356], [0.813, 4.958, 13.932], [4.101, 1.591, 9.18], [8.652, 12.74, 9.458], [6.396, 8.815, 1.093], [4.79, 1.139, 4.692], [8.196, 7.103, 12.191], [0.272, 11.23, 5.466], [9.928, 10.938, 2.879], [7.817, 8.93, 5.03], [2.239, 7.38, 4.354], [3.005, 5.233, 7.579], [9.06, 10.73, 12.534], [13.975, 13.471, 12.681], [0.488, 3.644, 4.609], [13.148, 14.053, 2.619], [4.513, 4.891, 11.848], [7.26, 2.462, 0.506], [8.325, 3.045, 10.894], [2.832, 8.259, 13.938]]}}, "run_times": ["a learned potential's quench at 0.5 K/ps in LAMMPS, 4 melts to a run, 4 runs (400 atoms): 4,912 to 5,155 s each on 4 vCPUs (AMD EPYC).", "a learned potential's quench of 6 small cells in LAMMPS (81 atoms): 200 s on 4 vCPUs (AMD EPYC).", "r²SCAN-D3 relaxation, 6 runs (81 atoms): 141 to 255 s each on 16 vCPUs (AMD EPYC).", "r²SCAN-D3 single point, 6 runs (81 atoms): 9 to 23 s each on 16 vCPUs (AMD EPYC, Intel Xeon).", "HSE06 single point, 6 runs (81 atoms): 27 to 50 s each on 16 vCPUs (AMD EPYC, Intel Xeon)."]}